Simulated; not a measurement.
{"formula": "Fr2PdAs2", "space_group": "Cmcm", "property": "effective masses", "method": {"name": "r²SCAN+rVV10 without spin–orbit coupling or phonons, as the bare bands' conductivity masses, averaged over each edge's carriers at 300 K", "program": "The DFT code and BoltzTraP2 26.3.1", "known_error": "In our tests against HSE06 with spin–orbit coupling, r²SCAN's mean masses were 8% off for the electrons of 12 semiconductors and 13% off for the holes of nine, which were mostly too light."}, "notes": ["A carrier's mass is the harmonic mean over directions.", "The distance to the next band is the least at one k-point, among the states within 0.1 eV of the edge.", "Spin–orbit coupling splits a degenerate valence top, and can make the holes' density-of-states mass lighter.", "Coordinates of k are in the reciprocal axes of the conventional cell.", "The remaining notes are on the crystal's structure and ground state.", "Nearly all the compounds of Fr from which the hull is built are copies of like elements' compounds, so a missing competing phase is likelier than usual."], "caution": "The crystal's structure or ground state is in some doubt; see the notes after the results.", "structure": {"cell": {"a": 7.156, "b": 15.13, "c": 6.403}, "sites": [["Fr", "4c", 0, 0.2096, 0.25], ["Fr", "4c", 0, 0.5899, 0.25], ["Pd", "4a", 0, 0, 0], ["As", "8g", 0.1678, 0.9002, 0.25]], "relaxed_in": "r²SCAN+rVV10", "starting_structure": "a guess, made by putting other elements into another crystal's structure, with its cell estimated from like compounds, by learned potentials and a fit to DFT's volumes"}, "values": {"electron_mass_mₑ": 0.76, "electron_masses_by_direction_mₑ": {"along a": 0.55, "along c": 0.84, "along b": 1.1}, "electron_density_of_states_mass_mₑ": 1.8, "effective_density_of_conduction_states_at_300_K_per_cm3": 6.2e+19, "conduction_bottom_at": "near k = (0.59, 0.04, 0.28)", "distance_to_the_next_conduction_band_eV": 0.09, "hole_mass_mₑ": 1.2, "hole_masses_by_direction_mₑ": {"along c": 0.62, "along a": 1.6, "along b": 5.9}, "hole_density_of_states_mass_mₑ": 2.8, "effective_density_of_valence_states_at_300_K_per_cm3": 1.2e+20, "valence_top_at": "zone-boundary point k = (0, 0, 0.5)", "distance_to_the_next_valence_band_eV": 0.0}, "ground_state": {"method": "r²SCAN+rVV10", "program": "dft", "energy_above_hull_meV_per_atom": 0, "magnetic_order": "none"}, "notes_on_the_results": {"notes": ["Two bands meet at the valence top, to within 5 meV.", "The remaining notes are on the crystal's structure and ground state.", "At its size, the gap in r²SCAN+rVV10 is typically 20 to 40% too narrow, by our tests, and can be under half the real one."]}, "run_times": {"this_property": ["r²SCAN+rVV10 single point with band energies, 2 runs (10 atoms, 36 k-points): 46 s (bands at 2 k-points) and 85 s (bands at 36 k-points) on 4 vCPUs (Intel Xeon).", "r²SCAN+rVV10 single point with band energies, 5 runs (10 atoms, 36 k-points): from 43 s (bands at 222 k-points) to 77 s (bands at 320 k-points) on 16 vCPUs (Intel Xeon), summing to 5.2 min.", "BoltzTraP2, band interpolation and Boltzmann transport (10 atoms, 5 bands, 731 irreducible k-points): 16 s on 4 vCPUs (Intel Xeon).", "Together these used 93 vCPU-minutes."]}}